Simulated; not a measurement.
{"material": "Pm-3m NbRh₃(100) on Pm-3m PbTiO₃(100)", "family": "metals on semiconductors and insulators", "design": {"substrate": "PbTiO3 Pm-3m", "film": "NbRh3", "fit": 1}, "method": "One abrupt interface between two stoichiometric slabs in vacuum, at 0 K, with the film strained to the substrate. Indices are on the axes of each space group's standard setting. Each crystal was relaxed beforehand in r²SCAN+rVV10 in VASP. The learned potential PET-MAD ranked its faces and endings, and with D3 chose the arrangement, and but for magnetic metals and some other magnets set the film's thinning and inner displacements and each slab's far face, which DFT holds as they are. r²SCAN+rVV10 in our DFT code (PAW, 480 eV, dipole correction) relaxed up to 6 Å on each side of the interface, and the same atoms of each slab alone, for up to three pairs of endings. The values are those of the pair with the highest work of separation less the cost of its two cuts, which is the potential's less what the bare slabs gain in DFT. Band edges are those of the unstrained bulk crystals in HSE06, plus any spin–orbit shift from r²SCAN in VASP, lined up by the atoms' potentials in each slab's middle, and followed to the interface along any field there.", "check_against_measurements": {"summary": "The barriers were compared with published measurements on 249 pairs, whatever face was measured and with a pair's two barriers related by its measured gap, and were 0.45 eV off for electrons and 0.53 for holes (root mean square), with the largest misses on wide gaps. Their differences between two substrates under one metal beat predicting none, though for electrons only narrowly without the gaps of over 5 eV, but those between two metals on one substrate didn't: they were 0.44 eV off against 0.38, though 70% of those measured at 0.2 eV or more had the right sign. The works were compared with those of 62 pairs, mostly from liquid drops on ceramics or glass and then raised by 28% (the median by which the solid metals' calculated surface energies exceed their liquids' measured surface tensions), and were 0.76 J/m² too high on average, most of all on nitrides, SiC and diamond, and their differences were worse than predicting none (1.04 against 0.54 J/m²). The dipole is unchecked. Where two metals' barriers were calculated to differ by 0.65 eV or more, the measured difference was typically a third of that, so a ranking of metals is the calculation's, and may not hold in real contacts. The 25 electron barriers that were calculated at 0.6 eV or less, with 1.5 eV or more for holes, were 0.5 eV too low on average. About a fifth of the library was added after this comparison: most of its magnets, ordered alloys and semimetals, every crystal of over 24 atoms, and those with Pr, Nd or a noble gas. Eleven electron barriers with those metals, seven of them Cr's, were then 0.77 eV off, or 0.43 without Cr on BN, which was 2.2 eV too low. Three more were stopped unfinished.", "properties": {"electron barrier": {"bar": "missed, with an error in a change of substrate of 0.63 eV, against a bar of 0.40 and 1.31 for predicting no change", "least_change_taken_as_resolved": "0.65 eV"}, "hole barrier": {"bar": "missed, with an error in a change of substrate of 0.80 eV, against a bar of 0.40 and 1.71 for predicting no change", "least_change_taken_as_resolved": "0.8 eV"}}, "failed": {"a barrier's change between two metals on one substrate": "an error of 0.44 eV, against a bar of 0.40 and 0.38 for predicting no change", "work of separation": "an error in a change of 1.04 J/m², against a bar of 0.45 and 0.54 for predicting no change"}}, "known_limit": "Against measurements of liquid metals on crystals with a gap, this method's works of separation did worse than predicting no change. They are those of ideal, clean faces, and can be many times the measured ones, above all on diamond, SiC and nitrides.", "warnings": ["Nothing tests whether the two crystals would react, or whether this interface could be grown. Other faces, endings or oxygen contents can give very different values."], "caution": "Some of these results are doubtful; see the notes after them.", "substrate": {"formula": "PbTiO3", "space_group": "Pm-3m", "lattice_lengths_A": [3.93, 3.93, 3.93], "face": "(100)", "cells_in_the_ending": 1, "outer_planes_before_relaxing": "TiO₂, PbO at 2.0 Å", "hse06_gap_eV": 2.71, "r2scan_rvv10_gap_without_spin_orbit_coupling_eV": 1.91, "spin_orbit_coupling_included": true, "bare_ionisation_energy_eV": 6.31, "bare_electron_affinity_eV": 3.61}, "film": {"formula": "NbRh3", "space_group": "Pm-3m", "lattice_lengths_A": [3.86, 3.86, 3.86], "face": "(100)", "cells_in_the_ending": 1, "outer_planes_before_relaxing": "NbRh, Rh₂ at 1.9 Å", "note": "The lattice lengths are the unstrained crystal's, and the bare levels the strained film's.", "bare_work_function_eV": 4.87}, "fit": "1 cell of NbRh₃(100) on 1 of PbTiO₃(100), with [001] along [010], in 15.4 Å² and 37 atoms; the film is strained by +1.8% and +1.8% in the plane and −1.7% along its normal", "values": {"electron_barrier_eV": 0.27, "hole_barrier_eV": 2.43, "work_of_separation_J_per_m2": 3.22, "shortest_distance_across_A": 2.07, "interface_dipole_eV": 0.99}, "standard_errors": {"electron_barrier_eV": 0.2, "hole_barrier_eV": 0.2, "interface_dipole_eV": 0.2}, "definitions": {"electron_barrier_eV": "The substrate's conduction edge less the Fermi level.", "hole_barrier_eV": "The Fermi level less the substrate's valence edge.", "work_of_separation_J_per_m2": "The energy to part the interface into two relaxed slabs, with the film still strained.", "shortest_distance_across_A": "The shortest distance between an atom of the substrate and one of the film.", "interface_dipole_eV": "How far joining raises the film's levels against the substrate's, from where a common vacuum level puts them.", "standard_errors": "Rough allowances for tied endings, a field in a slab, charge in r²SCAN's bands or a semimetal's gap on the k-mesh. They aren't statistical, and leave out the method's own error."}, "search": ["the learned potential PET-MAD, with D3's dispersion, relaxed 32 placings of 4 pairs of endings, and has a work of separation of 3.21 J/m² for this one", "PbTiO₃ ends, before relaxing and in one cell of its face, in TiO₂, PbO at 2.0 Å", "NbRh₃ ends, before relaxing and in one cell of its face, in NbRh, Rh₂ at 1.9 Å"], "other_endings": ["in the same DFT with PbTiO₃ ending in PbO, TiO₂ at 2.0 Å, which ranks 0.70 J/m² behind: electron barrier 0.21 eV, hole barrier 2.49 eV, dipole +2.13 eV and work of separation 2.52 J/m² (its joined cell's furthest atom, of Pb, moved 0.20 Å; less sure, for charge in r²SCAN's own bands)", "in the same DFT with NbRh₃ ending in Rh₂, NbRh at 1.9 Å, which ranks 0.80 J/m² behind: electron barrier 0.65 eV, hole barrier 2.06 eV, dipole +0.39 eV and work of separation 2.44 J/m² (its joined cell's furthest atom, of Pb, moved 0.11 Å)"], "bonding": "shortest distance across 2.07 Å (Nb–O, the film's atom first); contacts within 1.17 times their covalent radii and 0.7 Å of both atoms' shortest: Nb–O 6.5 per nm² at 2.07 Å, Rh–O 6.5 per nm² at 2.09 Å", "structure": {"cell_A": [[3.93, 0.0, 0.0], [0.0, 3.93, 0.0], [0.0, 0.0, 43.2]], "symbols": "Pb O Ti O O Pb O Ti O O Pb O Ti O O Pb O Ti O O Pb O Ti O O Rh Rh Nb Rh Rh Rh Nb Rh Rh Rh Nb Rh", "substrate_atoms": 25, "positions_from_the_learned_potential_A": [[0.44, 0.05, 7.07], [1.83, 1.96, 7.06], [2.09, 1.99, 8.93], [3.89, 1.93, 8.98], [1.84, 3.92, 8.94], [0.21, 0.03, 10.99], [1.88, 1.95, 10.96], [1.96, 1.96, 12.92], [0.0, 1.96, 12.92], [1.96, 0.0, 12.92], [0.0, 0.0, 14.88], [1.96, 1.96, 14.88], [1.96, 1.96, 16.85], [0.0, 1.96, 16.85], [1.96, 0.0, 16.85], [0.0, 0.0, 18.81], [1.96, 1.96, 18.81], [2.03, 1.96, 20.75], [3.89, 1.96, 20.78], [1.9, 3.93, 20.79], [0.19, 3.93, 22.68], [1.87, 1.96, 22.74], [1.99, 1.97, 24.71], [0.01, 1.96, 24.88], [1.96, 3.93, 24.65], [1.98, 1.95, 36.14], [0.02, 3.92, 36.14], [0.02, 1.96, 34.43], [1.98, 3.92, 34.38], [1.98, 1.96, 32.47], [0.02, 3.92, 32.48], [0.01, 1.96, 30.66], [1.98, 3.92, 30.6], [1.98, 1.96, 28.7], [0.01, 3.92, 28.69], [0.02, 1.96, 26.93], [1.97, 3.93, 26.76]], "relaxed_positions_A": [[0.44, 0.05, 7.07], [1.83, 1.96, 7.06], [2.09, 1.99, 8.93], [3.89, 1.93, 8.98], [1.84, 3.92, 8.94], [0.21, 0.03, 10.99], [1.88, 1.95, 10.96], [1.96, 1.96, 12.92], [0.0, 1.96, 12.92], [1.96, 0.0, 12.92], [0.0, 0.0, 14.88], [1.96, 1.96, 14.88], [1.96, 1.96, 16.85], [0.0, 1.96, 16.85], [1.96, 0.0, 16.85], [0.0, 0.0, 18.81], [1.96, 1.96, 18.81], [2.02, 1.96, 20.77], [3.89, 1.96, 20.78], [1.9, 3.93, 20.78], [0.19, 3.93, 22.73], [1.88, 1.96, 22.74], [2.0, 1.96, 24.7], [0.01, 1.96, 24.89], [1.97, 3.93, 24.65], [1.99, 1.96, 36.16], [0.02, 3.93, 36.16], [0.02, 1.96, 34.45], [1.98, 3.93, 34.39], [1.98, 1.96, 32.49], [0.02, 3.93, 32.49], [0.02, 1.96, 30.66], [1.98, 3.93, 30.62], [1.98, 1.96, 28.68], [0.02, 3.93, 28.68], [0.02, 1.96, 26.95], [1.98, 3.93, 26.74]], "largest_force_eV_per_A": 0.041}, "notes_on_the_results": {"warnings": ["The Fermi level has reached r²SCAN's own conduction band, whose carriers hold it back, so the barriers are less sure. The edges are read just behind the relaxed atoms."]}, "run_times": ["structure search with the learned potential PET-MAD and D3 (37 atoms): 115 s on 16 vCPUs (AMD EPYC).", "r²SCAN+rVV10 potentials and edges of a bulk crystal in our DFT code (5 atoms): 7 s on 16 vCPUs (AMD EPYC).", "HSE06 band edges of a bulk crystal in our DFT code (5 atoms): 5 s on 16 vCPUs (AMD EPYC).", "r²SCAN+rVV10 relaxation of a slab in our DFT code, 7 runs (12 to 37 atoms): 29 to 203 s each on 16 vCPUs (AMD EPYC, Intel Xeon).", "r²SCAN+rVV10 single point of a slab in our DFT code, 7 runs (12 to 37 atoms): 10 to 122 s each on 16 vCPUs (AMD EPYC, Intel Xeon)."]}